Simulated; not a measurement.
{"series": "Adsorption of HF on H-ended (100) faces, beyond DFT", "what_changes": "the semiconductor", "about": "These values are gathered from the members' own records, and the series may have further members that aren't given here. A pair of members is compared in the methods that have both. The methods disagree on it if two put it in opposite orders, each by more than any stated margin, and it's otherwise too close to tell if one is within that margin. Signs are counted likewise. A percentage is null where the mean size is within the margin. Agreement between methods doesn't show that they're right.", "quantities": [{"quantity": "adsorption energy, in eV", "methods_and_checks": ["Plane-wave PAW DFT, with one adsorbate in a periodic slab's cell. A learned potential proposed the poses, r²SCAN+rVV10 relaxed the best, and the other functionals took its lowest structure, which they relaxed again on metals and left as it was elsewhere, so another form may be lower in them. Each value is for the lowest structure found in which the adsorbate stays whole, counted from the clean slab and the free adsorbate, and is negative for binding. A member that reacted in every start, or in effect in its lowest structure, is missing. Reactions weren't searched for and no barrier was calculated, so a member with no remark on a lower product may be only metastable too. Members can also differ in their cell, as each one's coverage shows, and unlike surfaces in their slab's thickness and in how fully they're ended. The methods beyond DFT are single points on r²SCAN+rVV10's structures. The RPA takes the whole slab and PBEsol's orbitals, and rSE adds renormalised single excitations. A CCSD(T)-corrected value is RPA+rSE's on the slab, or failing that r²SCAN+rVV10's, plus CCSD(T)'s difference from it on a capped cluster."], "members": [{"member": "diamond(100)-(2×1), with one H on each dimer atom", "note": "1.0 per nm²; no bond to the surface; in r²SCAN+rVV10 its class is unchecked against measurements; in CCSD(T) its class is unchecked against measurements", "CCSD(T)-corrected": -0.07, "RPA+rSE": -0.11, "RPA": -0.03, "r²SCAN+rVV10": -0.14, "rev-vdW-DF2": -0.09, "RPBE-D3": -0.12, "HSE06-D3": -0.11, "ωB97M-V": -0.11}, {"member": "Si(100)-(2×1), with one H on each dimer atom", "note": "0.8 per nm²; no bond to the surface; in r²SCAN+rVV10 its class is unchecked against measurements; in CCSD(T) its class is unchecked against measurements", "CCSD(T)-corrected": -0.16, "RPA+rSE": -0.21, "RPA": -0.1, "r²SCAN+rVV10": -0.23, "rev-vdW-DF2": -0.19, "RPBE-D3": -0.15, "HSE06-D3": -0.18, "ωB97M-V": -0.21}, {"member": "Si₀.₅Ge₀.₅(100)-(2×1), with one H on each dimer atom", "note": "0.8 per nm²; no bond to the surface; in r²SCAN+rVV10 its class is unchecked against measurements; in RPA+rSE its class is unchecked against measurements; a value beyond DFT has a doubt", "RPA+rSE": -0.21, "RPA": -0.11, "r²SCAN+rVV10": -0.24, "rev-vdW-DF2": -0.2, "RPBE-D3": -0.16, "HSE06-D3": -0.19, "ωB97M-V": -0.21}, {"member": "Ge(100)-(2×1), with one H on each dimer atom", "note": "0.8 per nm²; no bond to the surface; in r²SCAN+rVV10 its class is unchecked against measurements; in RPA+rSE its class is unchecked against measurements", "RPA+rSE": -0.21, "RPA": -0.12, "r²SCAN+rVV10": -0.24, "rev-vdW-DF2": -0.19, "RPBE-D3": -0.17, "HSE06-D3": -0.2, "ωB97M-V": -0.22}], "agreement": {"margin": 0.05, "all methods": {"on_each_member's_sign": {"agree": 3, "disagree": 0, "too_close_to_tell": 1}, "on_each_pair's_order": {"agree": 0, "disagree": 0, "too_close_to_tell": 6}}, "RPA against RPA+rSE": {"on_each_member's_sign": {"agree": 3, "disagree": 0, "too_close_to_tell": 1}, "on_each_pair's_order": {"agree": 3, "disagree": 0, "too_close_to_tell": 3}, "mean_difference": 0.095, "mean_absolute_difference_as_percent_of_the_mean_size": 51.4, "mean_absolute_difference_in_changes_between_members_as_percent_of_their_mean_size": null}, "r²SCAN+rVV10 against RPA+rSE": {"on_each_member's_sign": {"agree": 4, "disagree": 0}, "on_each_pair's_order": {"agree": 3, "disagree": 0, "too_close_to_tell": 3}, "mean_difference": -0.0275, "mean_absolute_difference_as_percent_of_the_mean_size": 14.9, "mean_absolute_difference_in_changes_between_members_as_percent_of_their_mean_size": null}, "rev-vdW-DF2 against RPA+rSE": {"on_each_member's_sign": {"agree": 4, "disagree": 0}, "on_each_pair's_order": {"agree": 3, "disagree": 0, "too_close_to_tell": 3}, "mean_difference": 0.0175, "mean_absolute_difference_as_percent_of_the_mean_size": 9.5, "mean_absolute_difference_in_changes_between_members_as_percent_of_their_mean_size": null}, "RPBE-D3 against RPA+rSE": {"on_each_member's_sign": {"agree": 4, "disagree": 0}, "on_each_pair's_order": {"agree": 0, "disagree": 0, "too_close_to_tell": 6}, "mean_difference": 0.035, "mean_absolute_difference_as_percent_of_the_mean_size": 21.6, "mean_absolute_difference_in_changes_between_members_as_percent_of_their_mean_size": null}, "HSE06-D3 against RPA+rSE": {"on_each_member's_sign": {"agree": 4, "disagree": 0}, "on_each_pair's_order": {"agree": 3, "disagree": 0, "too_close_to_tell": 3}, "mean_difference": 0.015, "mean_absolute_difference_as_percent_of_the_mean_size": 8.1, "mean_absolute_difference_in_changes_between_members_as_percent_of_their_mean_size": null}, "ωB97M-V against RPA+rSE": {"on_each_member's_sign": {"agree": 4, "disagree": 0}, "on_each_pair's_order": {"agree": 3, "disagree": 0, "too_close_to_tell": 3}, "mean_difference": -0.0025, "mean_absolute_difference_as_percent_of_the_mean_size": 1.4, "mean_absolute_difference_in_changes_between_members_as_percent_of_their_mean_size": null}, "CCSD(T)-corrected against RPA+rSE": {"on_each_member's_sign": {"agree": 2, "disagree": 0}, "on_each_pair's_order": {"agree": 1, "disagree": 0}, "mean_difference": 0.045, "mean_absolute_difference_as_percent_of_the_mean_size": 28.1, "mean_absolute_difference_in_changes_between_members_as_percent_of_their_mean_size": 10.0}}}]}